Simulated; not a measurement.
{"property": "local vibrational modes of a defect", "host": "monoclinic HfO₂", "formula": "HfO2", "defect": "Sn on a site of Hf paired with an interstitial N", "symbol": "Sn_Hf–N_i", "charge": "-1", "space_group_of_the_host": "P2_1/c", "series": ["Local modes of an interstitial N paired with another defect, in monoclinic HfO₂", "Local modes of Sn_Hf–N_i in monoclinic HfO₂, by charge", "Local modes of Sn_Hf–N_i(-1) across hosts"], "method": "Every value is calculated by DFT, and not measured, in the plane-wave PAW program VASP 6.6.1, and is in the meta-GGA r²SCAN unless it's under another method's name. The cell has 96 sites, on the lattice of r²SCAN in our DFT code, with one mean-value k-point, a cutoff of 500 eV and the PAW files Hf_sv_GW, N_GW_new, O_GW_new and Sn_d. Its charge has a uniform background, and its forces no correction for that. Each run began with a rough one in PBEsol, from neutral atoms, whose mismatch in charge can set off a BRMIX warning there. The form and spin that it starts from were the lowest at this charge in HSE06, in a search of many sites, shapes and spins in our DFT code, on an earlier build, in which this charge is stable for some Fermi levels. That leaves out states whose carrier spreads into the host's bands. Such a search misses a lower form in about 4% of cases. r²SCAN relaxed that start, and moved the light atom (N#1) by ±0.02 Å along three axes. The other force constants began as the perfect supercell's in r²SCAN, with guessed springs for new bonds. Those that a local mode needs were then calculated, by further moves along it, until at least 95% of it lay along calculated moves. That analysis is by our own code. To compare methods, the screened hybrid HSE06 and the GGAs PBEsol and RPBE were each set to relax the defect in that cell, and to move it there along the highest of those modes, up to three (only the highest of a degenerate set), allowing for a small change in their shape. All keep that one lattice. Each method's own would change its values. There is no dispersion term, spin–orbit coupling, temperature or zero-point expansion of the lattice.", "lab_check": "For modes of heavier atoms, r²SCAN passed a check against 45 measured lines in semiconductors, with none in an oxide. It found no mode for one. Its harmonic values of the rest were 2.0% off on average and 9% at worst, and its changes between defects in one host were 8% off, with the right sign in 269 of the 270 that were over 3%. HSE06 was about 2% off, and PBEsol and RPBE 3 to 4% too low. Over both H and heavier atoms, 45 isotope shifts were 4.6% off. Most of the measured lines were read in abstracts, reviews and tables, and no mode in a gap of the host's bands was among them.", "known_error": "In 95 defects in oxides, nitrides and other crystals with wide gaps, a cell of about twice this size changed local modes by 0.5% on average and 2.6% at most, but for one that relaxed otherwise. A 2×2×2 k-mesh changed those of about 120 defects by 0.2% on average and 3% at most. Harder PAW files at 950 eV changed 115 defects' modes by 0.5% on average and 7% at most. Moving every atom changed three defects' by at most 0.2%. A mode near a band's edge can count as local in one cell and not in another, and one can be missed if it's weakly localised, above all in a gap, or if it lies mostly on a displaced neighbour. Under 1,000 cm⁻¹ HSE06's values, which come from its forces, are now and then rough. ", "definitions": "A local mode here lies outside the perfect crystal's phonon bands (over 1% above their top, or in a gap and 2.5% clear of them), and has at least 30% of its kinetic energy on the light atoms and their neighbours. The defect's other atoms may have modes of their own, which are given apart, and only where they were calculated and lie over 2% above the bands. The point group is that of the atoms within about 3 Å of the defect, to 0.05 Å. Modes that it makes degenerate are given as one, at their mean, since the cell's shape and its k-points can split them, and can lower the point group too. Wavenumbers are harmonic unless they're called anharmonic, and are for each element's commonest isotope. Whether a mode shows in infrared absorption or Raman scattering isn't calculated. A light atom's force constants and own wavenumbers are with every other atom held, along its three principal axes, and aren't lines of a spectrum. Its quartiles are those of the wavenumbers among which its kinetic energy along that axis is shared once all atoms move. Inside the host's bands these are rough, since they rest mostly on the perfect crystal's force constants, and are no sharp lines. A small v is a vacancy.", "structure_in_r²SCAN": {"shape": "One O lies between the sites, with 1 N at 1.45 Å, 3 Hf at 2.11 to 2.42 Å and 6 O at 2.32 to 2.69 Å. One Sn lies on a 7-fold site of Hf, with 1 N at 2.06 Å and 6 O at 2.08 to 2.29 Å. One N lies on a 3-fold site of O, with 1 O at 1.45 Å, 1 Sn at 2.06 Å and 2 Hf at 2.12 to 2.22 Å.", "point_group": "C1", "atoms_Å": {"N#1": "0.000 0.000 0.000", "O#2": "1.004 0.546 -0.893", "Sn#3": "-1.749 1.057 -0.224", "Hf#4": "1.229 -1.548 -0.772", "Hf#5": "0.754 0.622 1.990"}, "largest_force_left_eV/Å": 0.006}, "electrons_in_r²SCAN": {"net_spin_μB": 0, "least_gap_within_one_spin_at_the_k_point_eV": 3.4, "energies_of_other_net_spins_above_it_unrelaxed_eV": {"2 μB": 3.68}}, "top_of_the_host's_phonon_bands_in_r²SCAN": "820 cm⁻¹, from the force constants of a perfect cell of 144 sites. Those lack the long-range field of the longest longitudinal optical waves, which may lie higher, or in a gap. Without that field a gap among the optical bands can also close, and a mode in it then isn't listed.", "local_modes": [{"r²SCAN_wavenumber_cm⁻¹": 971, "degeneracy": 1, "lies": "18% above the host's phonon bands", "motion": "It mainly stretches O#2–N#1.", "shares_of_its_kinetic_energy": {"N#1": 0.55, "O#2": 0.42}, "moves_for_a_longest_of_1": {"N#1": "-0.84 0.03 0.54", "O#2": "0.59 0.32 -0.48"}, "changes_of_bonds_with_those_moves": {"N#1–O#2": 1.73, "N#1–Sn#3": -0.69, "N#1–Hf#4": 0.72, "N#1–Hf#5": -0.21}, "isotopes_in_r²SCAN": [{"change": "¹⁵N in place of ¹⁴N at N#1", "wavenumber_cm⁻¹": 954, "shift_cm⁻¹": -17.4}, {"change": "¹⁸O in place of ¹⁶O at O#2", "wavenumber_cm⁻¹": 949, "shift_cm⁻¹": -22.2}], "by_method_cm⁻¹": {"r²SCAN": 971, "HSE06": 1030, "PBEsol": 975, "RPBE": 958}, "methods'_range_as_%_of_their_mean": 7.4}], "light_atoms_in_r²SCAN": [{"atom": "N#1", "neighbours_Å": {"O#2": 1.45, "Sn#3": 2.056, "Hf#4": 2.122, "Hf#5": 2.217}, "principal_axes": [{"axis": "-0.89 0.33 0.30", "force_constant_eV/Å²": 35.1, "own_wavenumber_cm⁻¹": 826, "quartiles_cm⁻¹": [750, 800, 970]}, {"axis": "0.09 -0.53 0.84", "force_constant_eV/Å²": 19.0, "own_wavenumber_cm⁻¹": 607, "quartiles_cm⁻¹": [320, 600, 750]}, {"axis": "0.44 0.78 0.44", "force_constant_eV/Å²": 12.7, "own_wavenumber_cm⁻¹": 496, "quartiles_cm⁻¹": [410, 480, 550]}]}], "bonds_by_method_Å": {"N#1–O#2": {"r²SCAN": 1.45, "HSE06": 1.43, "PBEsol": 1.435, "RPBE": 1.452}}, "host_crystal": {"primitive_cell_Å": ["5.1136 0.0000 -0.0068", "0.0000 5.1816 0.0000", "-0.8647 0.0000 5.2237"], "supercell_matrices": {"96 sites": [[0, 0, -2], [2, 0, 1], [-1, -2, 0]]}}, "run_times": ["r²SCAN relaxation, force constants and local modes, in VASP, in the small cell (97 atoms): 2,114 s on 16 vCPUs (Intel Xeon).", "HSE06 relaxation and displacements, in VASP, in the small cell (97 atoms): 2,643 s on 32 vCPUs (AMD EPYC).", "PBEsol relaxation and displacements, in VASP, in the small cell (97 atoms): 454 s on 16 vCPUs (AMD EPYC).", "RPBE relaxation and displacements, in VASP, in the small cell (97 atoms): 610 s on 16 vCPUs (AMD EPYC).", "r²SCAN single point at another spin, in VASP, in the small cell (97 atoms): 187 s on 32 vCPUs (Intel Xeon)."]}